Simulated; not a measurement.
{"material": "P-42₁m BaS₃(001) on P2/c ScNbO₄(010)", "family": "junctions of semiconductors and insulators", "design": {"substrate": "ScNbO4", "film": "BaS3", "fit": 1}, "method": "One abrupt interface between two stoichiometric slabs in vacuum, at 0 K, with the film strained to the substrate. Each crystal was relaxed beforehand in r²SCAN+rVV10 in VASP. The learned potential PET-MAD ranked its faces and endings, and with D3 chose the arrangement, and but for a ferromagnet set the film's thinning and inner displacements and each slab's far face, which DFT holds as they are. r²SCAN+rVV10 in our DFT code (PAW, 480 eV, dipole correction) relaxed up to 6 Å on each side of the interface, and the same atoms of each slab alone, for up to three pairs of endings. The values are those of the pair with the highest work of separation less what its two cuts cost in the potential. Band edges are those of the unstrained bulk crystals in HSE06, plus any spin–orbit shift from r²SCAN in VASP, lined up by the atoms' potentials in each slab's middle, and followed to the interface along any field there.", "check_against_measurements": {"summary": "The valence offsets were compared with published measurements on 103 pairs, whatever face was measured, and the conduction offsets on 40, many of them derived from measured gaps. They were 0.91 and 0.93 eV off (root mean square). Half of the valence offsets were within 0.38 eV, but 19 missed by over 1 eV, and the worst by 3.9 eV. Sorted afterwards, those with a face that is said to be made neutral by a partly filled plane, or with a warning of a field, did no better than predicting no change, and those with a gap of over 6 eV were about 1.2 eV off. The work and the dipole are unchecked. About a fifth of the library was added after this comparison: most of its magnets, ordered alloys and semimetals, every crystal of over 24 atoms, and those with Pr, Nd or a noble gas.", "properties": {"valence offset": {"bar": "missed, with a mean error in a change of 0.92 eV, against a bar of 0.35 and 1.76 for predicting no change", "least_change_taken_as_resolved": "0.95 eV"}, "conduction offset": {"bar": "missed, with a mean error in a change of 0.70 eV, against a bar of 0.35 and 1.42 for predicting no change", "least_change_taken_as_resolved": "0.95 eV"}}}, "known_limit": "An outer plane is only partly filled on BaS₃(001) (which keeps S₂ of a plane of S₄). Such a face's bare levels may be far from a real surface's, and so may the line-up where the crystals hardly bond. The comparison with measurements didn't count these among its partly filled polar planes.", "warnings": ["Nothing tests whether the two crystals would react, or whether this interface could be grown. Other faces, endings or oxygen contents can give very different values."], "caution": "Some of these results are doubtful; see the notes after them.", "substrate": {"formula": "ScNbO4", "space_group": "P2/c", "lattice_lengths_A": [4.818, 5.673, 5.089], "face": "(010)", "cells_in_the_ending": 1, "outer_planes_before_relaxing": "O₂, Sc at 0.4 Å, Nb at 1.2 Å, O₂ at 1.6 Å", "hse06_gap_eV": 5.14, "spin_orbit_coupling_included": true, "bare_ionisation_energy_eV": 8.06, "bare_electron_affinity_eV": 2.92}, "film": {"formula": "BaS3", "space_group": "P-42_1m", "lattice_lengths_A": [6.869, 6.869, 4.164], "face": "(001)", "cells_in_the_ending": 1, "outer_planes_before_relaxing": "S₂, S at 1.1 Å, Ba₂ at 2.0 Å, S at 2.9 Å", "hse06_gap_eV": 2.45, "spin_orbit_coupling_included": true, "bare_ionisation_energy_eV": 6.38, "bare_electron_affinity_eV": 3.93}, "fit": "1 cell of BaS₃(001) on 2 of ScNbO₄(010), with [100] along [101], in 49.0 Å² and 136 atoms; the film is strained by +5.0% and −1.0% in the plane and −1.0% along its normal", "values": {"valence_offset_eV": 2.21, "conduction_offset_eV": -0.47, "work_of_separation_J_per_m2": 0.57, "shortest_distance_across_A": 2.6, "interface_dipole_eV": 0.53, "alignment": "straddling (type I), with the lower conduction edge in BaS₃ and the higher valence edge in BaS₃"}, "standard_errors": {"valence_offset_eV": 0.05, "conduction_offset_eV": 0.05}, "definitions": {"valence_offset_eV": "The film's valence edge less the substrate's.", "conduction_offset_eV": "The film's conduction edge less the substrate's.", "work_of_separation_J_per_m2": "The energy to part the interface into two relaxed slabs, with the film still strained.", "shortest_distance_across_A": "The shortest distance between an atom of the substrate and one of the film.", "interface_dipole_eV": "How far joining raises the film's levels against the substrate's, from where a common vacuum level puts them.", "standard_errors": "Rough allowances for tied endings, a field in a slab or charge in r²SCAN's bands. They aren't statistical, and leave out the method's own error."}, "search": ["the learned potential PET-MAD, with D3's dispersion, relaxed 32 placings, and has a work of separation of 0.61 J/m² for this one", "ScNbO₄ ends, before relaxing and in one cell of its face, in O₂, Sc at 0.4 Å, Nb at 1.2 Å, O₂ at 1.6 Å", "BaS₃ ends, before relaxing and in one cell of its face, in S₂, S at 1.1 Å, Ba₂ at 2.0 Å, S at 2.9 Å"], "other_endings": [], "bonding": "shortest distance across 2.60 Å (S–Sc, the film's atom first); contacts within 1.17 times their covalent radii and 0.7 Å of both atoms' shortest: S–Sc 4.1 per nm² at 2.60 Å, Ba–O 4.1 per nm² at 2.88–2.90 Å", "structure": {"cell_A": [[-4.716, 5.088, 0.0], [-4.919, -5.088, 0.0], [0.0, 0.0, 57.6]], "symbols": "O O Sc Nb O O O O Nb Sc O O O O Sc Nb O O O O Nb Sc O O O O Sc Nb O O O O Nb Sc O O O O Sc Nb O O O O Nb Sc O O O O Sc Nb O O O O Nb Sc O O O O Sc Nb O O O O Nb Sc O O O O Sc Nb O O O O Nb Sc O O O O Sc Nb O O O O Nb Sc O O S S S Ba Ba S S S S S S Ba Ba S S S S S S Ba Ba S S S S S S Ba Ba S S S S S S Ba Ba S S S", "substrate_atoms": 96, "positions_from_the_learned_potential_A": [[-8.39, -0.25, 7.22], [-6.12, -2.28, 7.23], [-4.8, 1.28, 7.88], [-7.26, -1.26, 8.29], [-3.46, 2.3, 8.87], [-1.32, 0.25, 8.86], [-6.19, -2.28, 10.0], [-8.31, -0.26, 10.0], [-2.38, 1.28, 10.51], [-4.84, -1.27, 11.19], [-1.13, 0.46, 11.63], [-3.64, 2.09, 11.63], [-8.51, -0.47, 12.89], [-6.0, -2.07, 12.89], [-4.79, 1.27, 13.28], [-7.25, -1.27, 14.04], [-3.42, 2.23, 14.48], [-1.35, 0.31, 14.48], [-6.22, -2.23, 15.68], [-8.29, -0.31, 15.68], [-2.38, 1.27, 16.12], [-4.84, -1.27, 16.88], [-1.13, 0.47, 17.27], [-3.64, 2.07, 17.27], [-8.51, -0.47, 18.56], [-6.0, -2.07, 18.56], [-4.79, 1.27, 18.95], [-7.25, -1.27, 19.71], [-3.42, 2.23, 20.16], [-1.35, 0.31, 20.16], [-6.22, -2.23, 21.35], [-8.29, -0.31, 21.35], [-2.38, 1.27, 21.8], [-4.84, -1.27, 22.55], [-1.13, 0.47, 22.95], [-3.64, 2.07, 22.95], [-8.47, -0.45, 24.22], [-6.03, -2.09, 24.22], [-4.79, 1.27, 24.66], [-7.25, -1.27, 25.38], [-3.57, 2.4, 25.97], [-1.34, 0.3, 25.75], [-6.23, -2.32, 27.01], [-8.29, -0.21, 27.01], [-2.2, 1.08, 27.55], [-5.09, -0.92, 27.83], [-1.11, 0.02, 28.53], [-3.5, 1.8, 28.7], [-3.58, -0.25, 7.22], [-6.02, 2.81, 7.23], [-4.9, -3.81, 7.88], [-2.44, -1.26, 8.29], [-3.56, -2.78, 8.87], [-6.14, 0.25, 8.86], [-6.09, 2.81, 10.0], [-3.5, -0.26, 10.0], [-7.2, 1.28, 10.51], [-4.74, 3.82, 11.19], [-5.95, 0.46, 11.63], [-3.74, -3.0, 11.63], [-3.69, -0.47, 12.89], [-5.9, 3.02, 12.89], [-4.89, -3.82, 13.28], [-2.43, -1.27, 14.04], [-3.52, -2.86, 14.48], [-6.17, 0.31, 14.48], [-6.11, 2.86, 15.68], [-3.47, -0.31, 15.68], [-7.2, 1.27, 16.12], [-4.74, 3.82, 16.88], [-5.95, 0.47, 17.27], [-3.74, -3.02, 17.27], [-3.69, -0.47, 18.56], [-5.9, 3.02, 18.56], [-4.89, -3.82, 18.95], [-2.43, -1.27, 19.71], [-3.52, -2.86, 20.16], [-6.17, 0.31, 20.16], [-6.11, 2.86, 21.35], [-3.47, -0.31, 21.35], [-7.2, 1.27, 21.8], [-4.74, 3.82, 22.55], [-5.95, 0.47, 22.95], [-3.74, -3.02, 22.95], [-3.7, -0.45, 24.18], [-5.88, 2.99, 24.18], [-4.89, -3.82, 24.58], [-2.43, -1.27, 25.29], [-3.53, -2.84, 25.75], [-6.02, 0.15, 25.97], [-6.14, 2.84, 26.91], [-3.45, -0.29, 26.9], [-7.39, 1.46, 27.55], [-4.49, 3.46, 27.83], [-6.1, 0.73, 28.71], [-3.76, -2.56, 28.53], [-2.45, 0.42, 50.37], [-7.27, 2.08, 50.38], [-2.49, -1.29, 49.2], [-4.86, 1.26, 48.53], [-4.96, -3.83, 48.52], [-7.32, -1.29, 47.75], [-4.14, 3.8, 46.62], [-5.57, -1.29, 46.63], [-2.46, 0.49, 46.33], [-7.25, 2.02, 46.32], [-2.49, -1.29, 45.24], [-4.85, 1.25, 44.36], [-4.96, -3.84, 44.36], [-7.31, -1.29, 43.55], [-4.14, 3.77, 42.42], [-5.57, -1.27, 42.42], [-2.47, 0.48, 42.23], [-7.24, 2.03, 42.23], [-2.49, -1.29, 41.13], [-4.85, 1.25, 40.24], [-4.96, -3.84, 40.24], [-7.31, -1.29, 39.43], [-4.14, 3.77, 38.3], [-5.57, -1.27, 38.3], [-2.47, 0.48, 38.11], [-7.24, 2.03, 38.11], [-2.49, -1.29, 37.01], [-4.85, 1.25, 36.12], [-4.96, -3.84, 36.11], [-7.3, -1.29, 35.42], [-4.12, 3.8, 34.28], [-5.55, -1.3, 34.29], [-2.66, 0.49, 33.78], [-7.03, 2.03, 33.75], [-2.47, -1.27, 32.69], [-4.84, 1.26, 31.15], [-4.96, -3.84, 32.3], [-7.26, -1.28, 31.4], [-4.01, 4.28, 30.25], [-5.59, -1.76, 30.23]], "relaxed_positions_A": [[-8.39, -0.25, 7.22], [-6.12, -2.28, 7.23], [-4.8, 1.28, 7.88], [-7.26, -1.26, 8.29], [-3.46, 2.3, 8.87], [-1.32, 0.25, 8.86], [-6.19, -2.28, 10.0], [-8.31, -0.26, 10.0], [-2.38, 1.28, 10.51], [-4.84, -1.27, 11.19], [-1.13, 0.46, 11.63], [-3.64, 2.09, 11.63], [-8.51, -0.47, 12.89], [-6.0, -2.07, 12.89], [-4.79, 1.27, 13.28], [-7.25, -1.27, 14.04], [-3.42, 2.23, 14.48], [-1.35, 0.31, 14.48], [-6.22, -2.23, 15.68], [-8.29, -0.31, 15.68], [-2.38, 1.27, 16.12], [-4.84, -1.27, 16.88], [-1.13, 0.47, 17.27], [-3.64, 2.07, 17.27], [-8.51, -0.47, 18.56], [-6.0, -2.07, 18.56], [-4.79, 1.27, 18.95], [-7.25, -1.27, 19.71], [-3.42, 2.23, 20.16], [-1.35, 0.31, 20.16], [-6.22, -2.23, 21.35], [-8.29, -0.31, 21.35], [-2.38, 1.27, 21.8], [-4.84, -1.27, 22.55], [-1.13, 0.47, 22.95], [-3.64, 2.07, 22.95], [-8.48, -0.46, 24.22], [-6.03, -2.09, 24.22], [-4.79, 1.27, 24.68], [-7.25, -1.27, 25.39], [-3.56, 2.38, 25.97], [-1.34, 0.31, 25.75], [-6.22, -2.31, 27.02], [-8.29, -0.24, 27.02], [-2.19, 1.09, 27.55], [-5.08, -0.9, 27.86], [-1.11, 0.01, 28.51], [-3.49, 1.79, 28.71], [-3.58, -0.25, 7.22], [-6.02, 2.81, 7.23], [-4.9, -3.81, 7.88], [-2.44, -1.26, 8.29], [-3.56, -2.78, 8.87], [-6.14, 0.25, 8.86], [-6.09, 2.81, 10.0], [-3.5, -0.26, 10.0], [-7.2, 1.28, 10.51], [-4.74, 3.82, 11.19], [-5.95, 0.46, 11.63], [-3.74, -3.0, 11.63], [-3.69, -0.47, 12.89], [-5.9, 3.02, 12.89], [-4.89, -3.82, 13.28], [-2.43, -1.27, 14.04], [-3.52, -2.86, 14.48], [-6.17, 0.31, 14.48], [-6.11, 2.86, 15.68], [-3.47, -0.31, 15.68], [-7.2, 1.27, 16.12], [-4.74, 3.82, 16.88], [-5.95, 0.47, 17.27], [-3.74, -3.02, 17.27], [-3.69, -0.47, 18.56], [-5.9, 3.02, 18.56], [-4.89, -3.82, 18.95], [-2.43, -1.27, 19.71], [-3.52, -2.86, 20.16], [-6.17, 0.31, 20.16], [-6.11, 2.86, 21.35], [-3.47, -0.31, 21.35], [-7.2, 1.27, 21.8], [-4.74, 3.82, 22.55], [-5.95, 0.47, 22.95], [-3.74, -3.02, 22.95], [-3.71, -0.45, 24.18], [-5.88, 2.99, 24.18], [-4.89, -3.82, 24.59], [-2.43, -1.27, 25.3], [-3.53, -2.85, 25.75], [-6.03, 0.16, 25.97], [-6.14, 2.84, 26.9], [-3.45, -0.29, 26.9], [-7.4, 1.45, 27.55], [-4.51, 3.45, 27.86], [-6.11, 0.75, 28.71], [-3.76, -2.55, 28.51], [-2.43, 0.42, 50.35], [-7.26, 2.09, 50.36], [-2.47, -1.29, 49.19], [-4.84, 1.27, 48.52], [-4.94, -3.83, 48.5], [-7.3, -1.28, 47.73], [-4.12, 3.8, 46.61], [-5.55, -1.28, 46.62], [-2.44, 0.49, 46.32], [-7.23, 2.02, 46.31], [-2.47, -1.28, 45.22], [-4.84, 1.26, 44.34], [-4.94, -3.83, 44.34], [-7.3, -1.29, 43.54], [-4.12, 3.78, 42.41], [-5.55, -1.26, 42.41], [-2.45, 0.48, 42.21], [-7.22, 2.03, 42.21], [-2.47, -1.28, 41.11], [-4.84, 1.26, 40.22], [-4.94, -3.83, 40.22], [-7.3, -1.29, 39.41], [-4.12, 3.78, 38.28], [-5.55, -1.26, 38.29], [-2.45, 0.48, 38.09], [-7.22, 2.03, 38.09], [-2.47, -1.28, 36.99], [-4.84, 1.26, 36.1], [-4.94, -3.83, 36.1], [-7.29, -1.29, 35.41], [-4.1, 3.79, 34.26], [-5.55, -1.28, 34.27], [-2.64, 0.5, 33.77], [-7.03, 2.02, 33.75], [-2.47, -1.28, 32.69], [-4.82, 1.27, 31.23], [-4.94, -3.83, 32.31], [-7.26, -1.28, 31.42], [-4.0, 4.29, 30.27], [-5.59, -1.75, 30.27]], "largest_force_eV_per_A": 0.009}, "notes_on_the_results": {"warnings": ["The slab of BaS₃ carries a field, by which its levels are put 0.35 eV lower at the interface than in its middle. The values are less sure for that.", "Alone, the slab of BaS₃ has states deep in its gap, as a face that isn't fully reconstructed does. Its bare levels, the dipole and the work may therefore be far from a real surface's."]}, "run_times": ["structure search with the learned potential PET-MAD and D3 (136 atoms): 298 s on 16 vCPUs (AMD EPYC).", "r²SCAN+rVV10 potentials and edges of a bulk crystal in our DFT code, 2 runs (8 to 12 atoms): 5 to 10 s each on 16 vCPUs (AMD EPYC, Intel Xeon).", "HSE06 band edges of a bulk crystal in our DFT code, 2 runs (8 to 12 atoms): 7 to 15 s each on 16 vCPUs (AMD EPYC, Intel Xeon).", "r²SCAN+rVV10 relaxation of a slab in our DFT code, 3 runs (40 to 136 atoms): 24 to 155 s each on 16 vCPUs (AMD EPYC).", "r²SCAN+rVV10 single point of a slab in our DFT code, 3 runs (40 to 136 atoms): 26 to 234 s each on 16 vCPUs (AMD EPYC, Intel Xeon)."]}